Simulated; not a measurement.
{"material": "P6₃/mmc WS₂(0001) on F-43m SiC(111)B", "family": "junctions of semiconductors and insulators", "design": {"substrate": "SiC", "film": "WS2", "fit": 1}, "method": "One abrupt interface between two stoichiometric slabs in vacuum, at 0 K, with the film strained to the substrate. Indices are on the axes of each space group's standard setting. Each crystal was relaxed beforehand in r²SCAN+rVV10 in VASP. The learned potential PET-MAD ranked its faces and endings, and with D3 chose the arrangement, and but for magnetic metals and some other magnets set the film's thinning and inner displacements and each slab's far face, which DFT holds as they are. r²SCAN+rVV10 in our DFT code (PAW, 480 eV, dipole correction) relaxed up to 6 Å on each side of the interface, and the same atoms of each slab alone, for up to three pairs of endings. The values are those of the pair with the highest work of separation less the cost of its two cuts, which is the potential's less what the bare slabs gain in DFT. Band edges are those of the unstrained bulk crystals in HSE06, plus any spin–orbit shift from r²SCAN in VASP, lined up by the atoms' potentials in each slab's middle, and followed to the interface along any field there.", "check_against_measurements": {"summary": "The valence offsets were compared with published measurements on 103 pairs, whatever face was measured, and the conduction offsets on 40, many of them derived from measured gaps. They were 0.91 and 0.93 eV off (root mean square). Half of the valence offsets were within 0.38 eV, but 19 missed by over 1 eV, and the worst by 3.9 eV. Sorted afterwards, those with a face that is said to be made neutral by a partly filled plane, or with a warning of a field, did no better than predicting no change, and those with a gap of over 6 eV were about 1.2 eV off. The work and the dipole are unchecked. About a fifth of the library was added after this comparison: most of its magnets, ordered alloys and semimetals, every crystal of over 24 atoms, and those with Pr, Nd or a noble gas.", "properties": {"valence offset": {"bar": "missed, with a mean error in a change of 0.92 eV, against a bar of 0.35 and 1.76 for predicting no change", "least_change_taken_as_resolved": "0.95 eV"}, "conduction offset": {"bar": "missed, with a mean error in a change of 0.70 eV, against a bar of 0.35 and 1.42 for predicting no change", "least_change_taken_as_resolved": "0.95 eV"}}}, "known_limit": "Our DFT code often warns that a k-mesh, which is shifted off Γ, lacks the crystal's symmetry. For 107 bulk crystals with that warning, the HSE06 gaps were within 0.1 eV of VASP's. Its effect on the slabs is untested.", "warnings": ["Nothing tests how far the two crystals would react in time, or whether this interface could be grown. Other faces, endings or oxygen contents can give very different values."], "caution": "Some of these results are doubtful; see the notes after them.", "substrate": {"formula": "SiC", "space_group": "F-43m", "lattice_lengths_A": [4.35, 4.35, 4.35], "face": "(111)B", "cells_in_the_ending": 4, "outer_planes_before_relaxing": "Si, C₄ at 1.9 Å, Si₄ at 2.5 Å", "on_the_relaxed_bare_face": "each element's outermost atom lies at a depth of 0.0 Å for Si and 0.9 Å for C", "hse06_gap_eV": 2.22, "r2scan_rvv10_gap_without_spin_orbit_coupling_eV": 1.68, "spin_orbit_coupling_included": false, "bare_ionisation_energy_eV": 5.88, "bare_electron_affinity_eV": 3.66}, "film": {"formula": "WS2", "space_group": "P6_3/mmc", "lattice_lengths_A": [3.167, 3.167, 12.419], "face": "(0001)", "cells_in_the_ending": 1, "outer_planes_before_relaxing": "S, W at 1.6 Å", "on_the_relaxed_bare_face": "each element's outermost atom lies at a depth of 0.0 Å for S and 1.6 Å for W", "note": "The lattice lengths are the unstrained crystal's, and the bare levels the strained film's.", "hse06_gap_eV": 1.5, "r2scan_rvv10_gap_without_spin_orbit_coupling_eV": 1.11, "spin_orbit_coupling_included": true, "bare_ionisation_energy_eV": 5.29, "bare_electron_affinity_eV": 3.78}, "fit": "4 cells of WS₂(0001) on 4 of SiC(111)B, with [1-210] along [10-1], in 32.8 Å² and 120 atoms; the film is strained by −2.9% and −2.9% in the plane and +2.0% along its normal", "values": {"valence_offset_eV": 0.16, "conduction_offset_eV": -0.56, "work_of_separation_J_per_m2": 0.63, "shortest_distance_across_A": 2.3, "interface_dipole_eV": -0.43, "alignment": "straddling (type I), with the lower conduction edge in WS₂ and the higher valence edge in WS₂"}, "standard_errors": {"valence_offset_eV": 0.08, "conduction_offset_eV": 0.08, "interface_dipole_eV": 0.08}, "definitions": {"valence_offset_eV": "The film's valence edge less the substrate's.", "conduction_offset_eV": "The film's conduction edge less the substrate's.", "work_of_separation_J_per_m2": "The energy to part the interface into two relaxed slabs, with the film still strained.", "shortest_distance_across_A": "The shortest distance between an atom of the substrate and one of the film.", "interface_dipole_eV": "How far joining raises the film's levels against the substrate's, from where a common vacuum level puts them.", "standard_errors": "Rough allowances for tied endings, a field in a slab, charge in r²SCAN's bands or a semimetal's gap on the k-mesh. They aren't statistical, and leave out the method's own error."}, "search": ["the learned potential PET-MAD, with D3's dispersion, relaxed 32 placings of 2 pairs of endings, and has a work of separation of 0.99 J/m² for this one", "SiC(111)B is made neutral by a partly filled outer plane, and ends, before relaxing and in 4 cells of its face, in Si, C₄ at 1.9 Å, Si₄ at 2.5 Å", "WS₂ ends, before relaxing and in one cell of its face, in S, W at 1.6 Å"], "other_endings": ["in the same DFT with SiC ending in C₃, Si₄ at 0.6 Å, C₄ at 2.5 Å, which ranks 0.30 J/m² behind: valence offset +1.34 eV, conduction offset +0.62 eV, dipole −1.04 eV and work of separation 0.52 J/m², with a bare ionisation energy of 7.67 eV for SiC and S–C nearest across (its joined cell's furthest atom, of Si, moved 0.13 Å; less sure, for a field in a slab, charge in r²SCAN's own bands, states deep in a bare slab's gap and a rearranged bare slab)"], "bonding": "shortest distance across 2.30 Å (S–Si, the film's atom first); contacts within 1.17 times their covalent radii and 0.7 Å of both atoms' shortest: S–Si 3.1 per nm² at 2.30 Å", "structure": {"cell_A": [[6.152, 0.0, 0.0], [-3.076, 5.328, 0.0], [0.0, 0.0, 60.48]], "symbols": "Si Si Si C C C C Si Si Si Si C C C C Si Si Si Si C C C C Si Si Si Si C C C C Si Si Si Si C C C C Si Si Si Si C C C C Si Si Si Si C C C C Si Si Si Si C C C C Si Si Si Si C C C C Si S W S S W S S W S S W S S W S S W S S W S S W S S W S S W S S W S S W S S W S S W S S W S S W S", "substrate_atoms": 72, "positions_from_the_learned_potential_A": [[-1.5, 2.64, 7.49], [0.0, 0.04, 7.49], [1.5, 2.64, 7.49], [1.52, 0.9, 7.77], [0.0, 3.52, 7.77], [4.64, 0.9, 7.77], [3.08, 3.55, 7.73], [0.0, 3.56, 9.65], [1.55, 0.88, 9.65], [3.08, 3.55, 9.74], [4.61, 0.88, 9.65], [3.08, 1.77, 10.29], [1.54, 4.44, 10.29], [0.0, 1.78, 10.31], [-1.54, 4.44, 10.29], [1.54, 4.44, 12.19], [3.08, 1.78, 12.19], [-1.54, 4.44, 12.19], [0.0, 1.78, 12.19], [4.61, 2.66, 12.81], [6.15, 0.0, 12.81], [1.54, 2.66, 12.81], [3.08, 0.0, 12.81], [0.0, -0.0, 14.7], [-1.54, 2.66, 14.7], [3.08, -0.0, 14.7], [1.54, 2.66, 14.7], [-0.0, 3.55, 15.33], [1.54, 0.89, 15.33], [3.08, 3.55, 15.33], [4.61, 0.89, 15.33], [1.54, 0.89, 17.21], [0.0, 3.55, 17.21], [4.61, 0.89, 17.21], [3.08, 3.55, 17.21], [1.54, 4.44, 17.84], [3.08, 1.78, 17.84], [-1.54, 4.44, 17.84], [0.0, 1.78, 17.84], [3.08, 1.78, 19.72], [1.54, 4.44, 19.72], [-0.0, 1.78, 19.72], [-1.54, 4.44, 19.72], [0.0, -0.0, 20.35], [-1.54, 2.66, 20.35], [3.08, -0.0, 20.35], [1.54, 2.66, 20.35], [-1.54, 2.66, 22.23], [-3.08, 5.33, 22.23], [1.54, 2.66, 22.23], [-0.0, 5.33, 22.23], [1.54, 0.89, 22.86], [0.0, 3.55, 22.86], [4.61, 0.89, 22.86], [3.08, 3.55, 22.86], [-0.0, 3.55, 24.73], [1.55, 0.89, 24.76], [3.07, 3.54, 24.76], [4.6, 0.89, 24.76], [3.07, 1.78, 25.5], [1.53, 4.44, 25.32], [-0.0, 1.78, 25.32], [-1.53, 4.44, 25.32], [1.61, 4.49, 27.19], [3.07, 1.78, 27.55], [-1.62, 4.49, 27.19], [-0.0, 1.69, 27.19], [-1.44, 2.73, 27.91], [6.15, 0.0, 27.76], [1.43, 2.72, 27.91], [-0.0, 5.21, 27.91], [-0.0, 3.55, 28.82], [-0.0, 0.01, 52.99], [-0.01, 1.78, 51.4], [-0.01, 0.01, 49.81], [-0.01, 1.8, 46.75], [-0.01, 0.02, 45.15], [-0.01, 1.8, 43.56], [-0.0, 0.03, 40.4], [-0.0, 1.81, 38.81], [-0.0, 0.03, 37.21], [1.53, 0.9, 34.2], [-1.56, 4.46, 32.6], [1.54, 0.9, 30.99], [1.53, 2.67, 52.99], [1.53, 4.45, 51.4], [1.53, 2.67, 49.81], [1.53, 4.46, 46.75], [1.53, 2.68, 45.15], [1.53, 4.46, 43.56], [1.54, 2.7, 40.4], [1.54, 4.47, 38.81], [1.54, 2.7, 37.21], [3.07, 3.56, 34.2], [3.07, 1.79, 32.6], [3.07, 3.56, 30.99], [3.07, 0.01, 52.99], [3.07, 1.78, 51.4], [3.07, 0.01, 49.81], [3.07, 1.8, 46.75], [3.07, 0.02, 45.15], [3.07, 1.8, 43.56], [3.07, 0.03, 40.4], [3.07, 1.81, 38.81], [3.07, 0.03, 37.21], [4.61, 0.9, 34.2], [1.55, 4.46, 32.6], [4.61, 0.9, 30.99], [-1.54, 2.67, 52.99], [-1.54, 4.45, 51.4], [-1.54, 2.67, 49.81], [-1.54, 4.46, 46.75], [-1.54, 2.68, 45.15], [-1.54, 4.46, 43.56], [-1.54, 2.7, 40.4], [-1.54, 4.47, 38.81], [-1.54, 2.7, 37.21], [-0.0, 3.56, 34.19], [-0.0, 1.76, 32.6], [-0.0, 3.56, 31.07]], "relaxed_positions_A": [[-1.5, 2.64, 7.49], [0.0, 0.04, 7.49], [1.5, 2.64, 7.49], [1.52, 0.9, 7.77], [0.0, 3.52, 7.77], [4.64, 0.9, 7.77], [3.08, 3.55, 7.73], [0.0, 3.56, 9.65], [1.55, 0.88, 9.65], [3.08, 3.55, 9.74], [4.61, 0.88, 9.65], [3.08, 1.77, 10.29], [1.54, 4.44, 10.29], [0.0, 1.78, 10.31], [-1.54, 4.44, 10.29], [1.54, 4.44, 12.19], [3.08, 1.78, 12.19], [-1.54, 4.44, 12.19], [0.0, 1.78, 12.19], [4.61, 2.66, 12.81], [6.15, 0.0, 12.81], [1.54, 2.66, 12.81], [3.08, 0.0, 12.81], [0.0, 0.0, 14.7], [-1.54, 2.66, 14.7], [3.08, 0.0, 14.7], [1.54, 2.66, 14.7], [0.0, 3.55, 15.33], [1.54, 0.89, 15.33], [3.08, 3.55, 15.33], [4.61, 0.89, 15.33], [1.54, 0.89, 17.21], [0.0, 3.55, 17.21], [4.61, 0.89, 17.21], [3.08, 3.55, 17.21], [1.54, 4.44, 17.84], [3.08, 1.78, 17.84], [-1.54, 4.44, 17.84], [0.0, 1.78, 17.84], [3.08, 1.78, 19.72], [1.54, 4.44, 19.72], [0.0, 1.78, 19.72], [-1.54, 4.44, 19.72], [0.0, 0.0, 20.35], [-1.54, 2.66, 20.35], [3.08, 0.0, 20.35], [1.54, 2.66, 20.35], [-1.54, 2.66, 22.23], [-3.08, 5.33, 22.23], [1.54, 2.66, 22.23], [0.0, 5.33, 22.23], [1.54, 0.89, 22.86], [0.0, 3.55, 22.86], [4.61, 0.89, 22.86], [3.08, 3.55, 22.86], [-0.0, 3.55, 24.73], [1.55, 0.89, 24.76], [3.08, 3.54, 24.76], [4.6, 0.89, 24.76], [3.08, 1.78, 25.5], [1.53, 4.44, 25.33], [-0.0, 1.78, 25.33], [-1.53, 4.44, 25.33], [1.62, 4.49, 27.19], [3.08, 1.78, 27.52], [-1.62, 4.49, 27.19], [-0.0, 1.68, 27.19], [-1.44, 2.72, 27.92], [6.15, 0.0, 27.81], [1.44, 2.72, 27.92], [-0.0, 5.22, 27.92], [-0.0, 3.55, 28.78], [-0.01, -0.01, 53.25], [-0.01, 1.76, 51.66], [-0.01, -0.01, 50.07], [-0.01, 1.78, 47.0], [-0.01, -0.0, 45.41], [-0.01, 1.78, 43.82], [-0.0, 0.01, 40.66], [-0.0, 1.79, 39.07], [-0.0, 0.01, 37.47], [1.54, 0.89, 34.23], [-1.56, 4.46, 32.63], [1.54, 0.9, 31.02], [1.53, 2.66, 53.25], [1.53, 4.43, 51.66], [1.53, 2.65, 50.07], [1.53, 4.44, 47.0], [1.53, 2.66, 45.41], [1.53, 4.44, 43.82], [1.53, 2.68, 40.66], [1.53, 4.45, 39.07], [1.53, 2.68, 37.47], [3.07, 3.56, 34.23], [3.07, 1.78, 32.63], [3.07, 3.56, 31.02], [3.07, -0.01, 53.25], [3.07, 1.76, 51.66], [3.07, -0.01, 50.07], [3.07, 1.78, 47.0], [3.07, -0.0, 45.41], [3.07, 1.78, 43.82], [3.07, 0.01, 40.66], [3.07, 1.79, 39.07], [3.07, 0.01, 37.47], [4.61, 0.89, 34.23], [1.56, 4.46, 32.63], [4.61, 0.9, 31.02], [-1.54, 2.66, 53.25], [-1.55, 4.43, 51.66], [-1.55, 2.65, 50.07], [-1.55, 4.44, 47.0], [-1.55, 2.66, 45.41], [-1.55, 4.44, 43.82], [-1.54, 2.68, 40.66], [-1.54, 4.45, 39.07], [-1.54, 2.68, 37.47], [-0.0, 3.56, 34.21], [-0.0, 1.76, 32.63], [-0.0, 3.56, 31.08]], "largest_force_eV_per_A": 0.013}, "notes_on_the_results": {"warnings": ["The slab of SiC carries a field, by which its levels are put 0.55 eV higher at the interface than in its middle. The values are less sure for that.", "Alone, the slab of SiC has states deep in its gap, as a face that isn't fully reconstructed does. Its bare levels, the dipole and the work may therefore be far from a real surface's, and so may the line-up where the crystals hardly bond.", "The joined cell has rearranged, moving an atom of Si in SiC by 2.0 Å and an atom of W in WS₂ by 1.8 Å, and another search could end elsewhere.", "Alone, the slab of SiC has rearranged, moving an atom of Si by 2.0 Å. Its bare levels are that slab's, and the work is measured against it.", "Alone, the slab of WS₂ has rearranged, moving an atom of S by 1.8 Å, much as in the joined cell. Its bare levels are that slab's, and the work is measured against it."]}, "run_times": ["structure search with the learned potential PET-MAD and D3 (120 atoms): 361 s on 16 vCPUs (AMD EPYC).", "r²SCAN+rVV10 potentials and edges of a bulk crystal in our DFT code, 2 runs (2 to 6 atoms): 6 to 7 s each on 16 vCPUs (AMD EPYC, Intel Xeon).", "HSE06 band edges of a bulk crystal in our DFT code, 2 runs (2 to 6 atoms): 8 to 10 s each on 16 vCPUs (AMD EPYC, Intel Xeon).", "r²SCAN+rVV10 relaxation of a slab in our DFT code, 5 runs (48 to 120 atoms): 67 to 464 s each on 16 vCPUs (AMD EPYC, Intel Xeon).", "r²SCAN+rVV10 single point of a slab in our DFT code, 5 runs (48 to 120 atoms): 19 to 128 s each on 16 vCPUs (AMD EPYC)."]}